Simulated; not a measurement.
{"formula": "La4SnAs2", "space_group": "I-42d", "property": "a calculation that gave no result", "of": {"calculation": "the spins' linear response", "settings": {"transition": "Curie", "functional": "r2SCAN"}}, "method": {"name": "the spins' linear response, for the crystal as relaxed in r²SCAN+rVV10", "program": "dft"}, "caution": "The crystal's structure or ground state is in some doubt; see the notes after the results.", "structure": {"cell": {"a": 9.456, "c": 9.307}, "sites": [["La", "16e", 0.0629, 0.1727, 0.3148], ["Sn", "4a", 0, 0, 0], ["As", "8d", 0.3665, 0.25, 0.125]], "relaxed_in": "r²SCAN+rVV10", "starting_structure": "a guess, made by putting other elements into another crystal's structure, and relaxing or resizing it with learned potentials"}, "ground_state": {"method": "r²SCAN+rVV10", "program": "dft", "energy_above_hull_meV_per_atom": 50, "magnetic_order": "ferromagnetic", "kind_of_order_is_decided_in_this_method": false}, "notes_on_the_results": {"notes": ["The calculation in r²SCAN gave no ordering temperature. In this calculation the moments die, so there is nothing to couple.", "The remaining notes are on the crystal's structure and ground state.", "The magnetic order is undecided, since a rougher run with opposed spins, which are slight within the atomic spheres, ended near or below parallel spins and wasn't followed up. DFT often gives a metal weak moments that the real one lacks, so this one's may not be real."]}, "run_times": {"this_calculation": ["r²SCAN single point (14 atoms, 32 k-points, spin-polarised, light settings): 25 s on 4 vCPUs (AMD EPYC)."]}}